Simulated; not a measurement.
{"formula": "Ba5Rh2O9", "space_group": "P321", "property": "magnetic ground state among collinear orders", "method": {"name": "r²SCAN", "program": "dft", "known_error": "On oxides and halides that come out as metals without a U in our tests, it told rightly whether a magnet has a net moment or is an antiferromagnet in 25 of 44, and gave moments to 32 of 38 that have no magnetic order. Its competing phases and elements may have used any of our builds. Put on one zero, their energies agreed within 0.13 meV per atom in nine of ten, but about one magnetic run in fifty ended in another state."}, "notes": ["The moments are spins alone, and a site's is that within a sphere whose radius is about 0.4 of its atom's shortest bond. That holds only a third to three quarters of a 4d or 5d ion's spin.", "A label such as Rh1 counts that element's sites, in the structure's order.", "Without a U, r²SCAN can turn an insulating oxide or halide with moments into a metal.", "r²SCAN can give a metal moments that are too large, or that the real one lacks, and can choose the wrong order."], "caution": "Some of these results are doubtful; see the notes after them.", "values": {"magnetic_order": "ferromagnetic", "kind_of_order_is_decided_in_this_method": false, "net_moment_μB_per_formula_unit": 2.0, "magnetisation_T": 0.089, "spin_polarisation_at_fermi_level_percent": -100, "whole_band_gap_of_the_insulating_spin_eV": 2.48, "list_of_orders": [{"order": "parallel spins", "energy_meV_per_magnetic_atom": 0}, {"order": "spins opposed in none of the Rh1–Rh1 pairs at 2.61 Å, none of the Rh1–Rh2 pairs at 5.87 Å and all of the Rh3–Rh3 pairs at 6.15 Å", "energy_meV_per_magnetic_atom": 3.0}, {"order": "spins opposed in none of the Rh1–Rh1 pairs at 2.61 Å, 1/3 of the Rh1–Rh2 pairs at 5.87 Å and 2/3 of the Rh3–Rh3 pairs at 6.15 Å", "energy_meV_per_magnetic_atom": 7.3}, {"order": "spins opposed in all of the Rh1–Rh1 pairs at 2.61 Å, none of the Rh1–Rh2 pairs at 5.87 Å and none of the Rh3–Rh3 pairs at 6.15 Å", "energy_meV_per_magnetic_atom": 43}]}, "structure": {"cell": {"a": 10.146, "c": 8.842}, "sites": [["Ba", "1a", 0, 0, 0], ["Ba", "2d", "1/3", "2/3", 0.2456], ["Ba", "3e", 0.6334, 0, 0], ["Ba", "3f", 0.673, 0, 0.5], ["Ba", "6g", 0.0331, 0.3362, 0.7375], ["Rh", "2c", 0, 0, 0.3527], ["Rh", "2d", "1/3", "2/3", 0.597], ["Rh", "2d", "1/3", "2/3", 0.8938], ["O", "3f", 0.1522, 0, 0.5], ["O", "6g", 0.0089, 0.8368, 0.2255], ["O", "6g", 0.1687, 0.6497, 0.745], ["O", "6g", 0.1777, 0.4924, 0.0221], ["O", "6g", 0.1784, 0.4996, 0.4714]], "relaxed_in": "r²SCAN", "starting_structure": "a guess, made by putting other elements into another crystal's structure, and relaxing or resizing it with learned potentials"}, "ground_state": {"method": "r²SCAN", "program": "dft", "energy_above_hull_meV_per_atom": 0}, "notes_on_the_results": {"notes": ["By their coarse meshes of k-points, the list's energies can be several meV off.", "The polarisation is averaged over about 0.1 eV, and is negative since it favours the minority spin.", "The magnetic order is undecided, since the lowest states are too close to rank with confidence. One of them has opposed spins and no net moment, and the values are for another.", "This is the lowest state found from 47 collinear starts. The list's distances and energies, per Rh, are from rougher runs with fewer k-points, on the structure relaxed from parallel spins. With the two compared states relaxed and with the full k-points, the best other state (spins opposed in none of the Rh1–Rh1 pairs at 2.61 Å, 2/3 of Rh1–Rh2 at 5.87 Å and 1/3 of Rh3–Rh3 at 6.15 Å) lies 0.2 meV per Rh higher. The list leaves out further states, from +8.1 up.", "The Rh ions lie on a symmetry axis and, by a rough count from the net moment, may have their d level partly filled. Uniform strains that split it led to no clearly lower state, but no run started from a Jahn–Teller distortion that alternates from ion to ion. So r²SCAN could have missed a gap that needs such a distortion, or an order of the orbitals or charges.", "The ground state's Fermi level lies about 0.5 eV below a gap of about 1.7 eV, with 6 holes between them for every 48 atoms. It is a half-metal, with its gap in the majority spin.", "The ground state leaves out spin–orbit coupling, which is strong on Rh, and can change or remove the moments, and with them the order and any gap."]}}